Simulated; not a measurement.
{"title": "Electromigration barriers: the Al vacancy in Al3Zr", "crystal": {"formula": "Al3Zr", "structure": "L12", "space group": "Pm-3m (221)", "r²SCAN conventional cell's edges in Å, and its angles": [4.086, 4.086, 4.086, 90.0, 90.0, 90.0]}, "method": "Plane-wave PAW DFT in our DFT code, in a periodic cell of 108 sites, at the perfect crystal's lattice at 0 K, with no spin–orbit coupling or zero-point energy. The learned potential PET-MAD proposed the starting structures, and gives none of the values. Structures and vibrations are r²SCAN's, without spin, with 0.25 eV of Gaussian smearing and k-points about 0.26 Å⁻¹ apart. Energies are single points on an interpolated mesh that is three times as fine, extrapolated from 0.15 eV of smearing to none, each with a search for lower electronic and magnetic states at 0.36 Å⁻¹. PBEsol and RPBE take those structures, scaled to their own volumes of the crystal. The smooth cutoff's middle is 360 eV in r²SCAN and 360 eV in the others. Each energy is corrected to zero pressure, by r²SCAN's stress and bulk modulus.", "lab_check": "This method missed its lab check. The main method differed from the measured values of 12 energies of vacancies' formation and migration by 12% on average; 5 elements' activation energies of self-diffusion by 3% on average; 5 elements' diffusion coefficients at high temperatures by a factor of 6.9 on average (all too low); 7 tracers' activation energies in compounds by 27% on average (5 too high); and 4 tracers' diffusion coefficients in compounds by a factor of 110 on average (all too low). Those are in Al, Co, Cu, Mo, MoSi2, Ni2Si, Ni3Al, NiAl, TiAl and W, and we found no firm value for Ru, Rh or Ir. Only the compounds' tracers were outside our limits. Compounds were taken as exactly stoichiometric, though a slight excess of one element can move their energies by more than these misses.", "our_tests": "In r²SCAN, in five or six crystals of high symmetry, cells of over twice the size moved 24 single defects' formation energies by 2% on average (0.13 eV at most), and 10 vacancies' barriers by 2% (0.08 eV). One of those cells' 9 searches for an interstitial missed its lowest form, by 0.2 eV. Denser k-points moved such energies by under 1% on average, and prefactors by up to threefold. A second search, on another potential, repeated 20 of 20 defects' barriers, and VASP's single points differed on 13 by under 1% on average (0.04 eV at most). A search can still miss a lower form or route. ", "about": "As this defect travels it carries 1 Al atom the other way. A migration barrier is the highest saddle of the lowest route found on which the defect advances without end, over the lowest form that has the same atoms, which needn't lie on that route. How much it carries depends on its number too, so the activation energy adds its formation energy, with atoms taken from or given to the bulk. That is an effective energy at 300 °C, with the chemical potentials that the bulk's single defects set at the exact composition. Rates are from classical harmonic transition-state theory, with the forms in equilibrium with each other, and are poor for barriers under about 0.15 eV. All methods use r²SCAN's vibrations of all the free atoms, in which any mode under 1.0 THz counts as that, but for a saddle's unstable one. Diffusion is that of a walk on the listed hops. A hop with no prefactor of its own takes that of r²SCAN's limiting one, and a form with no vibrations of its own takes the entropy of r²SCAN's lowest. The walk's count of parallel paths can be threefold off. The temperatures stand for a working chip, an accelerated test and the hottest step in making its wiring, at zero pressure. The current's force isn't calculated here. Lengths are in Å, volumes in Å³, charges in e and moments in μB. Bader charges are rough, and are left out where the program found their basins unstable.", "search": {"about": "The potential tried hops of near atoms of either element into an empty site, and of two in a chain where one alone fell back. The defect had to stay within about 5 Å across, with at most three further misplaced atoms or empty sites. It sought no saddle over 7 eV. r²SCAN screened the likely hops by single points, and refined the lowest routes by climbing-image elastic bands.", "on the potential": {"forms": 5, "elastic bands": 7}, "in r²SCAN": {"single points": 4, "relaxations": 1, "elastic bands": 1}}, "effective formation energy of its lowest form, eV": {"r²SCAN": 0.66, "PBEsol": 0.71, "RPBE": 0.54, "spread": "0.16 eV, or 26% of their mean size"}, "supercell": [[12.259, 0.0, 0.0], [0.0, 12.259, 0.0], [0.0, 0.0, 12.259]], "perfect crystal, in r²SCAN": {"Al": {"mean Bader charge": -0.26, "mean Bader volume": 17.2}, "Zr": {"mean Bader charge": 0.79, "mean Bader volume": 16.5}}, "forms, with energies over each method's lowest": [{"form": 1, "energy, eV": {"r²SCAN": 0.0, "PBEsol": 0.0, "RPBE": 0.0}, "in r²SCAN": {"parts": [{"part": "Al vacancy", "neighbours": {"Al": "8 at 2.84", "Zr": "4 at 2.91"}, "neighbours in the perfect cell": {"Al": "8 at 2.89", "Zr": "4 at 2.89"}, "neighbours' mean Bader charges": {"Al": -0.27, "Zr": 0.81}}], "structure": {"elements, in order": "Al80Zr27", "positions": [[2.0076, 0.0278, 2.0435], [2.0074, 2.043, 0.0281], [0.0001, 2.0431, 6.1009], [2.0396, 0.001, 6.1281], [2.0074, 2.0431, 4.0582], [0.0, 2.0433, 10.2447], [2.0396, 0.0016, 10.217], [2.0433, 2.0431, 8.1727], [0.0002, 6.101, 2.0434], [2.0073, 4.0585, 2.0433], [2.0399, 6.1284, 0.0018], [-0.0001, 6.1269, 6.1268], [2.0398, 4.0849, 6.1283], [2.0397, 6.1283, 4.0847], [0.0002, 6.1271, 10.2185], [2.0398, 4.0847, 10.2171], [2.0405, 6.1288, 8.1726], [0.0003, 10.2444, 2.0434], [2.0434, 8.1728, 2.0432], [2.0398, 10.2171, 0.0016], [0.0002, 10.2184, 6.1266], [2.0405, 8.1729, 6.1288], [2.0396, 10.2169, 4.0851], [0.0002, 10.2185, 10.2185], [2.0406, 8.1727, 10.2165], [2.0405, 10.2165, 8.1723], [4.1126, 2.0433, 2.0432], [6.1295, -0.0008, 2.0432], [6.1295, 2.0433, -0.0008], [4.0769, 2.043, 6.1233], [6.1295, 0.0054, 6.1249], [6.1294, 2.0431, 4.0872], [4.0769, 2.0432, 10.222], [6.1295, 0.0055, 10.2206], [6.1295, 2.0431, 8.1726], [4.0769, 6.1232, 2.0431], [6.1294, 4.0873, 2.0432], [6.1296, 6.1249, 0.0054], [4.0839, 6.1282, 6.1283], [6.1294, 4.0807, 6.1249], [6.1294, 6.1247, 4.0809], [4.0839, 6.1283, 10.217], [6.1295, 4.081, 10.2204], [6.1295, 6.1287, 8.1726], [4.0769, 10.222, 2.0432], [6.1295, 8.1726, 2.0431], [6.1296, 10.2207, 0.0057], [4.0837, 10.217, 6.1283], [6.1295, 8.1727, 6.1288], [6.1295, 10.2204, 4.0807], [4.0838, 10.2171, 10.217], [6.1295, 8.1728, 10.2165], [6.1295, 10.2166, 8.1726], [8.1463, 2.0434, 2.0432], [10.2516, 0.0278, 2.0429], [10.2517, 2.0434, 0.0285], [8.1817, 2.0432, 6.1233], [10.2192, 0.0013, 6.1283], [10.2517, 2.0434, 4.058], [8.1821, 2.0433, 10.2221], [10.2194, 0.0018, 10.2172], [10.2157, 2.0433, 8.173], [8.1822, 6.1234, 2.0432], [10.2514, 4.0592, 2.0432], [10.2193, 6.1286, 0.0019], [8.1751, 6.1283, 6.1283], [10.2192, 4.0851, 6.1284], [10.2192, 6.1282, 4.0846], [8.1752, 6.1284, 10.217], [10.2194, 4.0851, 10.2172], [10.2186, 6.1289, 8.1728], [8.1819, 10.2221, 2.0432], [10.2157, 8.1725, 2.0432], [10.2194, 10.217, 0.0014], [8.1751, 10.217, 6.1283], [10.2185, 8.1727, 6.1288], [10.2193, 10.2169, 4.0849], [8.1752, 10.2172, 10.217], [10.2186, 8.1727, 10.2166], [10.2186, 10.2166, 8.1726], [0.0001, -0.0174, -0.017], [-0.0006, -0.0168, 4.1034], [0.0, 0.01, 8.1725], [0.0002, 4.1037, -0.0171], [0.0001, 4.1034, 4.1041], [0.0001, 4.0765, 8.1727], [0.0002, 8.1727, 0.0101], [0.0, 8.1726, 4.0764], [0.0, 8.1726, 8.1726], [4.0827, 0.0024, 0.0023], [4.0829, 0.0023, 4.0842], [4.0866, 0.0003, 8.1726], [4.0828, 4.0841, 0.0022], [4.0826, 4.084, 4.0841], [4.0866, 4.0861, 8.1727], [4.0868, 8.1727, 0.0002], [4.0867, 8.1726, 4.0861], [4.0925, 8.1726, 8.1727], [8.1766, 0.0026, 0.0023], [8.1764, 0.0023, 4.0841], [8.1724, 0.0003, 8.1728], [8.1762, 4.0843, 0.0023], [8.1761, 4.0841, 4.0843], [8.1724, 4.0861, 8.1727], [8.1724, 8.1728, 0.0002], [8.1724, 8.1726, 4.0861], [8.1666, 8.1727, 8.1726]]}}}], "hops, with energies likewise": [{"hop": 1, "from form": 1, "to form": 1, "moves": ["Al goes 2.8 Å along about ⟨1-10⟩, from Al's site to Al's site"], "saddle, eV": {"r²SCAN": 1.0, "PBEsol": 0.94, "RPBE": 0.88}, "r²SCAN Vineyard prefactor from form 1, THz": 4.2}], "directions": {"in any direction": {"the hops in one period of r²SCAN's route, each in some orientation and sense": [1, 1], "limiting hop": {"r²SCAN": 1, "PBEsol": 1, "RPBE": 1}, "migration barrier, eV": {"r²SCAN": 1.0, "PBEsol": 0.94, "RPBE": 0.88, "spread": "0.12 eV, or 13% of their mean size"}, "activation energy, with its formation, eV": {"r²SCAN": 1.66, "PBEsol": 1.64, "RPBE": 1.42, "spread": "0.24 eV, or 15% of their mean size"}, "r²SCAN migration volume": 2.8, "rates": {"r²SCAN unstable mode, i THz": 4.2, "r²SCAN Vineyard prefactor from form 1, in the fixed cell, THz": 4.2, "prefactor with thermal expansion, as used, THz": 9.6, "log10 of the passages over one such saddle each way, per second, over the number of defects in the lowest form": {"100 °C": {"r²SCAN": -0.5, "PBEsol": 0.3, "RPBE": 1.1, "spread": 1.6}, "300 °C": {"r²SCAN": 4.2, "PBEsol": 4.7, "RPBE": 5.3, "spread": 1.1}, "400 °C": {"r²SCAN": 5.5, "PBEsol": 6.0, "RPBE": 6.4, "spread": 0.9}}}, "log10 of the defect's own diffusion coefficient at 300 °C, in cm²/s": {"r²SCAN": -10.8, "PBEsol": -10.2, "RPBE": -9.7}, "limiting saddle, in r²SCAN": {"moving atoms": [{"element": "Al", "off the straight line": 0.31, "neighbours": {"Al": "2 at 2.54, 2 at 2.91", "Zr": "2 at 2.77"}, "Bader charge": -0.57, "Bader volume": 22.0}], "structure": {"elements, in order": "Al80Zr27", "positions": [[1.2403, 1.2403, 2.0432], [2.0635, 2.0635, -0.2106], [-0.0265, 2.0407, 6.1405], [2.0407, -0.0264, 6.1406], [2.0634, 2.0634, 4.2971], [-0.0265, 2.0407, 10.2049], [2.0406, -0.0265, 10.2049], [2.0416, 2.0416, 8.1726], [0.0005, 6.0902, 2.0432], [2.0438, 4.0378, 2.0432], [2.0381, 6.1186, 0.0065], [-0.0005, 6.1213, 6.1176], [2.0402, 4.1139, 6.1483], [2.0381, 6.1185, 4.0799], [-0.0005, 6.1213, 10.2278], [2.0402, 4.1139, 10.197], [2.0393, 6.1366, 8.1727], [0.0316, 10.2732, 2.0432], [2.0411, 8.1489, 2.0432], [2.0344, 10.2356, 0.0135], [-0.0048, 10.2015, 6.138], [2.0386, 8.1747, 6.1222], [2.0344, 10.2356, 4.0729], [-0.0048, 10.2015, 10.2074], [2.0386, 8.1747, 10.2233], [2.0388, 10.2021, 8.1727], [4.0378, 2.0439, 2.0432], [6.0902, 0.0005, 2.0432], [6.1185, 2.0382, 0.0065], [4.1139, 2.0402, 6.1483], [6.1213, -0.0005, 6.1176], [6.1185, 2.0382, 4.0798], [4.1139, 2.0402, 10.197], [6.1213, -0.0005, 10.2278], [6.1366, 2.0393, 8.1727], [4.086, 6.1224, 2.0432], [6.1224, 4.0861, 2.0432], [6.1303, 6.1304, 0.0055], [4.0833, 6.1357, 6.1289], [6.1357, 4.0833, 6.1289], [6.1303, 6.1304, 4.0809], [4.0832, 6.1357, 10.2165], [6.1357, 4.0833, 10.2164], [6.1329, 6.1329, 8.1726], [4.0549, 10.2398, 2.0432], [6.1221, 8.1808, 2.0432], [6.1167, 10.2257, 0.0081], [4.0819, 10.2164, 6.1228], [6.1286, 8.1749, 6.1252], [6.1167, 10.2257, 4.0783], [4.0819, 10.2164, 10.2226], [6.1286, 8.1749, 10.2202], [6.1281, 10.2138, 8.1727], [8.1488, 2.0412, 2.0432], [10.2732, 0.0317, 2.0432], [10.2355, 2.0344, 0.0136], [8.1747, 2.0386, 6.1221], [10.2014, -0.0048, 6.138], [10.2355, 2.0344, 4.0728], [8.1746, 2.0387, 10.2233], [10.2014, -0.0048, 10.2074], [10.2021, 2.0389, 8.1727], [8.1808, 6.1222, 2.0432], [10.2397, 4.055, 2.0432], [10.2257, 6.1168, 0.0081], [8.1748, 6.1287, 6.1252], [10.2164, 4.082, 6.1227], [10.2256, 6.1168, 4.0783], [8.1748, 6.1287, 10.2202], [10.2164, 4.082, 10.2226], [10.2137, 6.1282, 8.1727], [8.1762, 10.2214, 2.0432], [10.2213, 8.1763, 2.0432], [10.2096, 10.2097, 0.0055], [8.1678, 10.2149, 6.1241], [10.2148, 8.1678, 6.1241], [10.2096, 10.2097, 4.0809], [8.1677, 10.2149, 10.2213], [10.2148, 8.1678, 10.2213], [10.2101, 10.2102, 8.1727], [-0.0249, -0.0248, -0.0665], [-0.0249, -0.0248, 4.153], [-0.0071, -0.0071, 8.1727], [0.0071, 4.0657, -0.0019], [0.007, 4.0657, 4.0883], [-0.011, 4.0848, 8.1727], [-0.0004, 8.1704, 0.0128], [-0.0004, 8.1704, 4.0736], [-0.0065, 8.1626, 8.1727], [4.0657, 0.0071, -0.002], [4.0657, 0.0071, 4.0884], [4.0848, -0.0109, 8.1727], [4.0976, 4.0977, -0.0137], [4.0976, 4.0977, 4.1001], [4.0957, 4.0958, 8.1727], [4.082, 8.1709, 0.0027], [4.082, 8.1709, 4.0838], [4.0898, 8.1724, 8.1727], [8.1704, -0.0004, 0.0128], [8.1704, -0.0004, 4.0737], [8.1625, -0.0065, 8.1727], [8.1709, 4.0821, 0.0027], [8.1709, 4.0821, 4.0837], [8.1724, 4.0899, 8.1727], [8.1717, 8.1717, 0.0065], [8.1716, 8.1717, 4.0799], [8.1672, 8.1673, 8.1727]]}}}}, "for reference, copper's vacancy, calculated alike": {"migration barrier, eV": {"r²SCAN": 0.81, "PBEsol": 0.82, "RPBE": 0.69}, "activation energy, with its formation, eV": {"r²SCAN": 1.96, "PBEsol": 2.07, "RPBE": 1.68}}, "run_times": ["r²SCAN relaxation of the crystal, and its stresses in each functional, in our DFT code (4 atoms): 23 s on 16 vCPUs (AMD EPYC).", "r²SCAN relaxation in our DFT code, 2 runs (107 to 108 atoms): 11 to 42 s each on 16 vCPUs (AMD EPYC).", "r²SCAN single point, with a search for lower electronic states, in our DFT code, 2 runs (107 to 108 atoms): 143 to 162 s each on 16 vCPUs (AMD EPYC).", "PBEsol single point, with a search for lower electronic states, in our DFT code, 2 runs (107 to 108 atoms): 91 to 92 s each on 16 vCPUs (AMD EPYC).", "RPBE single point, with a search for lower electronic states, in our DFT code, 2 runs (107 to 108 atoms): 73 to 100 s each on 16 vCPUs (AMD EPYC).", "r²SCAN vibrations in our DFT code, 4 runs (107 to 108 atoms): 9 to 122 s each on one H200.", "search for forms and paths on a learned potential (107 atoms): 344 s on 16 vCPUs (AMD EPYC).", "r²SCAN single points on proposed structures in our DFT code (107 atoms): 95 s on 16 vCPUs (AMD EPYC).", "r²SCAN climbing-image elastic band in our DFT code (107 atoms): 14 s on one H200.", "r²SCAN single point, with a search for lower electronic states, in our DFT code (107 atoms): 15 s on one H200.", "PBEsol single point, with a search for lower electronic states, in our DFT code (107 atoms): 14 s on one H200.", "RPBE single point, with a search for lower electronic states, in our DFT code (107 atoms): 16 s on one H200."]}